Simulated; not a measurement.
{"material": "Fm-3m NiSi₂(111) on P-4m2 AlGaAs₂(112) [zincblende (110)]", "family": "metals on semiconductors and insulators", "design": {"substrate": "AlGaAs2", "film": "NiSi2", "fit": 1}, "method": "One abrupt interface between two stoichiometric slabs in vacuum, at 0 K, with the film strained to the substrate. Indices are on the axes of each space group's standard setting. Each crystal was relaxed beforehand in r²SCAN+rVV10 in VASP. The learned potential PET-MAD ranked its faces and endings, and with D3 chose the arrangement, and but for magnetic metals and some other magnets set the film's thinning and inner displacements and each slab's far face, which DFT holds as they are. r²SCAN+rVV10 in our DFT code (PAW, 480 eV, dipole correction) relaxed up to 6 Å on each side of the interface, and the same atoms of each slab alone, for up to three pairs of endings. The values are those of the pair with the highest work of separation less the cost of its two cuts, which is the potential's less what the bare slabs gain in DFT. Band edges are those of the unstrained bulk crystals in HSE06, plus any spin–orbit shift from r²SCAN in VASP, lined up by the atoms' potentials in each slab's middle, and followed to the interface along any field there.", "check_against_measurements": {"summary": "The barriers were compared with published measurements on 249 pairs, whatever face was measured and with a pair's two barriers related by its measured gap, and were 0.45 eV off for electrons and 0.53 for holes (root mean square), with the largest misses on wide gaps. Their differences between two substrates under one metal beat predicting none, though for electrons only narrowly without the gaps of over 5 eV, but those between two metals on one substrate didn't: they were 0.44 eV off against 0.38, though 70% of those measured at 0.2 eV or more had the right sign. The works were compared with those of 62 pairs, mostly from liquid drops on ceramics or glass and then raised by 28% (the median by which the solid metals' calculated surface energies exceed their liquids' measured surface tensions), and were 0.76 J/m² too high on average, most of all on nitrides, SiC and diamond, and their differences were worse than predicting none (1.04 against 0.54 J/m²). The dipole is unchecked. Where two metals' barriers were calculated to differ by 0.65 eV or more, the measured difference was typically a third of that, so a ranking of metals is the calculation's, and may not hold in real contacts. The 25 electron barriers that were calculated at 0.6 eV or less, with 1.5 eV or more for holes, were 0.5 eV too low on average. About a fifth of the library was added after this comparison: most of its magnets, ordered alloys and semimetals, every crystal of over 24 atoms, and those with Pr, Nd or a noble gas. Eleven electron barriers with those metals, seven of them Cr's, were then 0.77 eV off, or 0.43 without Cr on BN, which was 2.2 eV too low. Three more were stopped unfinished.", "properties": {"electron barrier": {"bar": "missed, with an error in a change of substrate of 0.63 eV, against a bar of 0.40 and 1.31 for predicting no change", "least_change_taken_as_resolved": "0.65 eV"}, "hole barrier": {"bar": "missed, with an error in a change of substrate of 0.80 eV, against a bar of 0.40 and 1.71 for predicting no change", "least_change_taken_as_resolved": "0.8 eV"}}, "failed": {"a barrier's change between two metals on one substrate": "an error of 0.44 eV, against a bar of 0.40 and 0.38 for predicting no change", "work of separation": "an error in a change of 1.04 J/m², against a bar of 0.45 and 0.54 for predicting no change"}}, "known_limit": "Against measurements of liquid metals on crystals with a gap, this method's works of separation did worse than predicting no change. They are those of ideal, clean faces, and can be many times the measured ones, above all on diamond, SiC and nitrides.", "warnings": ["AlGaAs₂ is a small ordered cell, which stands for a crystal whose mixed atoms are usually disordered. Its gap and band edges may differ from a random one's by a few tenths of an eV.", "Nothing tests how far the two crystals would react in time, or whether this interface could be grown. Other faces, endings or oxygen contents can give very different values."], "substrate": {"formula": "AlGaAs2", "space_group": "P-4m2", "lattice_lengths_A": [3.996, 3.996, 5.672], "face": "(112)", "cells_in_the_ending": 1, "outer_planes_before_relaxing": "AlGaAs₂, AlGaAs₂ at 2.0 Å", "on_the_relaxed_bare_face": "each element's outermost atom lies at a depth of 0.0 Å for As, 0.7 Å for Ga and 0.7 Å for Al", "hse06_gap_eV": 1.75, "r2scan_rvv10_gap_without_spin_orbit_coupling_eV": 1.46, "spin_orbit_coupling_included": true, "bare_ionisation_energy_eV": 5.47, "bare_electron_affinity_eV": 3.72}, "film": {"formula": "NiSi2", "space_group": "Fm-3m", "lattice_lengths_A": [5.375, 5.375, 5.375], "face": "(111)", "cells_in_the_ending": 1, "outer_planes_before_relaxing": "Si, Ni at 0.8 Å, Si at 1.6 Å", "on_the_relaxed_bare_face": "each element's outermost atom lies at a depth of 0.0 Å for Si and 0.7 Å for Ni", "note": "The lattice lengths are the unstrained crystal's, and the bare levels the strained film's.", "bare_work_function_eV": 4.64}, "fit": "11 cells of NiSi₂(111) on 3 of AlGaAs₂(112), with [2-31] along [20-1], in 135.7 Å² and 264 atoms; the film is strained by +2.5% and −3.7% in the plane and +0.7% along its normal", "values": {"electron_barrier_eV": 0.85, "hole_barrier_eV": 0.9, "work_of_separation_J_per_m2": 1.26, "shortest_distance_across_A": 2.35, "interface_dipole_eV": 0.07}, "standard_errors": {}, "definitions": {"electron_barrier_eV": "The substrate's conduction edge less the Fermi level.", "hole_barrier_eV": "The Fermi level less the substrate's valence edge.", "work_of_separation_J_per_m2": "The energy to part the interface into two relaxed slabs, with the film still strained.", "shortest_distance_across_A": "The shortest distance between an atom of the substrate and one of the film.", "interface_dipole_eV": "How far joining raises the film's levels against the substrate's, from where a common vacuum level puts them."}, "search": ["the learned potential PET-MAD, with D3's dispersion, relaxed 32 placings, and has a work of separation of 1.36 J/m² for this one", "AlGaAs₂ ends, before relaxing and in one cell of its face, in AlGaAs₂, AlGaAs₂ at 2.0 Å", "NiSi₂ ends, before relaxing and in one cell of its face, in Si, Ni at 0.8 Å, Si at 1.6 Å", "AlGaAs₂'s indices are on its ordered cell's axes, and its (112) is the (110) face of its parent zincblende"], "other_endings": [], "bonding": "shortest distance across 2.35 Å (Si–As, the film's atom first); contacts within 1.17 times their covalent radii and 0.7 Å of both atoms' shortest: Si–As 5.2 per nm² at 2.35–2.58 Å, Si–Ga 2.2 per nm² at 2.38–2.50 Å, Si–Al 2.2 per nm² at 2.39–2.64 Å, Ni–Ga 0.7 per nm² at 2.49 Å, Ni–As 0.7 per nm² at 2.65 Å, Ni–Al 0.7 per nm² at 2.73 Å", "structure": {"cell_A": [[5.651, 8.007, 0.0], [-11.302, 8.007, 0.0], [0.0, 0.0, 48.0]], "symbols": "As Ga Al As As Ga Al As As Ga Al As As Ga Al As As Ga Al As As Ga Al As As Ga Al As As Ga Al As As Ga Al As As Ga Al As As Ga Al As As Ga Al As As Ga Al As As Ga Al As As Ga Al As As Ga Al As As Ga Al As As Ga Al As As Ga Al As As Ga Al As As Ga Al As As Ga Al As As Ga Al As As Ga Al As As Ga Al As As Ga Al As As Ga Al As As Ga Al As As Ga Al As As Ga Al As As Ga Al As As Ga Al As As Ga Al As Si Ni Si Si Ni Si Si Ni Si Si Ni Si Si Ni Si Si Ni Si Si Ni Si Si Ni Si Si Ni Si Si Ni Si Si Ni Si Si Ni Si Si Ni Si Si Ni Si Si Ni Si Si Ni Si Si Ni Si Si Ni Si Si Ni Si Si Ni Si Si Ni Si Si Ni Si Si Ni Si Si Ni Si Si Ni Si Si Ni Si Si Ni Si Si Ni Si Si Ni Si Si Ni Si Si Ni Si Si Ni Si Si Ni Si Si Ni Si Si Ni Si Si Ni Si Si Ni Si Si Ni Si Si Ni Si Si Ni Si Si Ni Si Si Ni Si Si Ni Si Si Ni Si", "substrate_atoms": 132, "positions_from_the_learned_potential_A": [[-1.61, 9.97, 7.41], [-6.07, 11.96, 8.09], [5.23, 7.97, 8.08], [-7.23, 5.96, 7.42], [-9.88, 7.96, 9.65], [-2.81, 9.96, 9.57], [-2.81, 13.97, 9.54], [-4.23, 11.97, 9.67], [-7.1, 5.95, 11.61], [-5.67, 15.96, 11.66], [-5.66, 11.97, 11.66], [-1.43, 9.97, 11.63], [-4.24, 11.96, 13.64], [-2.83, 13.96, 13.64], [-2.83, 9.96, 13.64], [-9.89, 7.96, 13.64], [-1.41, 9.96, 15.64], [-5.65, 11.97, 15.64], [-5.65, 15.97, 15.64], [-7.06, 5.96, 15.65], [-9.89, 7.97, 17.64], [-2.83, 9.97, 17.65], [-2.83, 13.97, 17.65], [-4.24, 11.98, 17.65], [-7.06, 5.97, 19.65], [-5.65, 15.98, 19.65], [-5.65, 11.98, 19.65], [-1.41, 9.98, 19.65], [-4.24, 11.99, 21.65], [-2.83, 13.99, 21.65], [-2.83, 9.99, 21.65], [-9.89, 7.99, 21.65], [-1.34, 10.03, 23.61], [-5.64, 11.98, 23.66], [-5.66, 15.92, 23.63], [-7.03, 6.02, 23.65], [-9.93, 7.91, 25.65], [-2.76, 10.08, 25.57], [-8.43, 6.01, 25.64], [-4.18, 12.03, 25.65], [-6.77, 6.1, 27.48], [-5.34, 8.1, 27.6], [-5.63, 11.9, 27.6], [-1.13, 10.15, 27.46], [-7.26, 9.97, 7.41], [-0.42, 3.95, 8.09], [-0.42, 7.97, 8.08], [4.07, 5.96, 7.42], [1.42, 7.96, 9.65], [-8.46, 9.96, 9.57], [2.84, 5.96, 9.54], [1.42, 3.96, 9.67], [-7.1, 13.96, 11.61], [-0.02, 7.95, 11.66], [-0.01, 3.96, 11.66], [-7.08, 9.97, 11.63], [1.41, 3.95, 13.64], [2.83, 5.95, 13.64], [-8.48, 9.96, 13.64], [1.41, 7.96, 13.64], [-7.06, 9.96, 15.64], [0.0, 3.96, 15.64], [-0.0, 7.96, 15.64], [-7.06, 13.97, 15.65], [1.41, 7.97, 17.64], [-8.48, 9.97, 17.65], [2.83, 5.97, 17.65], [1.41, 3.97, 17.65], [-7.06, 13.98, 19.65], [-0.0, 7.98, 19.65], [0.0, 3.97, 19.65], [-7.06, 9.98, 19.65], [1.41, 3.98, 21.65], [2.83, 5.98, 21.65], [-8.48, 9.99, 21.65], [1.41, 7.99, 21.65], [-7.1, 10.0, 23.69], [-0.01, 3.94, 23.63], [-0.03, 7.98, 23.63], [-7.11, 13.95, 23.68], [1.34, 7.9, 25.66], [-8.61, 9.95, 25.66], [2.67, 5.86, 25.61], [1.21, 3.91, 25.76], [-7.18, 13.76, 27.53], [-5.78, 15.78, 27.56], [-0.44, 3.76, 27.62], [-6.99, 9.89, 27.51], [-1.61, 1.96, 7.41], [-0.42, 11.96, 8.09], [-6.07, 7.97, 8.08], [-1.58, 5.96, 7.42], [-4.23, 7.96, 9.65], [2.84, 9.96, 9.57], [-2.81, 5.96, 9.54], [-4.23, 3.96, 9.67], [-1.45, 5.95, 11.61], [-5.67, 7.95, 11.66], [-0.01, 11.97, 11.66], [-1.43, 1.96, 11.63], [-4.24, 3.95, 13.64], [-2.83, 5.95, 13.64], [2.83, 9.96, 13.64], [-4.24, 7.96, 13.64], [-1.41, 1.96, 15.64], [0.0, 11.97, 15.64], [-5.65, 7.96, 15.64], [-1.41, 5.96, 15.65], [-4.24, 7.97, 17.64], [2.83, 9.97, 17.65], [-2.83, 5.97, 17.65], [-4.24, 3.97, 17.65], [-1.41, 5.97, 19.65], [-5.65, 7.98, 19.65], [0.0, 11.98, 19.65], [-1.41, 1.97, 19.65], [-4.24, 3.98, 21.65], [-2.83, 5.98, 21.65], [2.83, 9.99, 21.65], [-4.24, 7.99, 21.65], [-1.4, 1.92, 23.6], [-5.6, 4.03, 23.67], [-5.64, 8.03, 23.64], [-1.38, 5.97, 23.65], [-4.09, 8.06, 25.54], [2.73, 9.9, 25.48], [-2.78, 6.03, 25.63], [-4.13, 4.01, 25.64], [-1.86, 5.82, 27.97], [0.48, 8.4, 27.9], [-5.33, 4.15, 27.79], [-1.68, 1.65, 27.52], [-0.57, 1.43, 40.59], [4.19, 7.47, 39.82], [2.79, 9.15, 39.08], [4.21, 7.48, 37.53], [2.81, 9.16, 36.72], [-0.65, 1.37, 35.95], [2.81, 9.17, 34.42], [-0.64, 1.4, 33.66], [4.11, 7.45, 32.91], [-0.62, 1.43, 31.29], [4.12, 7.49, 30.69], [2.86, 9.17, 29.65], [-1.08, 5.07, 40.59], [-1.97, 3.11, 39.82], [-3.38, 4.78, 39.08], [-1.96, 3.11, 37.53], [-3.36, 4.79, 36.72], [-1.17, 5.01, 35.95], [-3.36, 4.78, 34.39], [-1.16, 5.04, 33.64], [-2.05, 3.07, 32.9], [-1.09, 5.03, 31.3], [-2.04, 3.11, 30.67], [-3.46, 4.58, 29.54], [2.0, 7.25, 40.59], [1.11, 5.29, 39.82], [-0.3, 6.97, 39.08], [1.13, 5.3, 37.53], [-0.28, 6.97, 36.72], [1.92, 7.19, 35.95], [-0.27, 6.99, 34.41], [1.91, 7.23, 33.66], [1.05, 5.28, 32.87], [1.98, 7.27, 31.3], [1.12, 5.32, 30.61], [-0.26, 6.81, 29.6], [-4.68, 6.52, 40.59], [-5.57, 4.56, 39.82], [-6.97, 6.24, 39.08], [-5.55, 4.57, 37.53], [-6.95, 6.25, 36.72], [-4.76, 6.47, 35.95], [-6.95, 6.23, 34.4], [-4.75, 6.44, 33.59], [-5.66, 4.49, 32.79], [-4.74, 6.42, 31.16], [-5.68, 4.44, 30.49], [-7.14, 6.19, 29.8], [-1.59, 8.71, 40.59], [-2.49, 6.74, 39.82], [-3.89, 8.42, 39.08], [-2.47, 6.75, 37.53], [-3.87, 8.43, 36.72], [-1.68, 8.65, 35.95], [-3.87, 8.41, 34.39], [-1.67, 8.63, 33.57], [-2.58, 6.67, 32.75], [-1.65, 8.58, 31.17], [-2.55, 6.64, 30.39], [-4.1, 8.36, 29.68], [1.49, 10.89, 40.59], [0.6, 8.93, 39.82], [-0.81, 10.61, 39.08], [0.61, 8.93, 37.53], [-0.79, 10.61, 36.72], [1.4, 10.83, 35.95], [-0.8, 10.6, 34.39], [1.38, 10.82, 33.63], [0.52, 8.88, 32.75], [1.44, 10.83, 31.26], [0.58, 8.9, 30.38], [-1.05, 10.53, 29.76], [-8.27, 7.98, 40.59], [-3.51, 14.02, 39.82], [-10.57, 7.69, 39.08], [-3.5, 14.03, 37.53], [-10.55, 7.7, 36.72], [-8.36, 7.92, 35.95], [-10.55, 7.71, 34.42], [-8.37, 7.93, 33.67], [-3.6, 13.97, 32.89], [-8.39, 7.91, 31.29], [-3.63, 13.95, 30.64], [-10.6, 7.69, 29.79], [-5.19, 10.16, 40.59], [-6.08, 8.2, 39.82], [-7.49, 9.88, 39.08], [-6.07, 8.21, 37.53], [-7.47, 9.89, 36.72], [-5.28, 10.11, 35.95], [-7.48, 9.89, 34.41], [-5.28, 10.11, 33.66], [-6.17, 8.14, 32.92], [-5.32, 10.09, 31.28], [-6.23, 8.1, 30.71], [-7.57, 9.84, 29.81], [-2.11, 12.34, 40.59], [-3.0, 10.38, 39.82], [-4.41, 12.06, 39.08], [-2.98, 10.39, 37.53], [-4.39, 12.07, 36.72], [-2.19, 12.29, 35.95], [-4.39, 12.07, 34.4], [-2.19, 12.29, 33.63], [-3.1, 10.32, 32.87], [-2.24, 12.25, 31.25], [-3.16, 10.27, 30.63], [-4.5, 12.0, 29.75], [2.52, 3.61, 40.59], [-9.68, 9.66, 39.82], [0.22, 3.33, 39.08], [-9.66, 9.66, 37.53], [0.24, 3.33, 36.72], [2.43, 3.56, 35.95], [0.24, 3.36, 34.41], [2.42, 3.58, 33.67], [-9.75, 9.62, 32.9], [2.44, 3.6, 31.29], [-9.72, 9.63, 30.65], [0.27, 3.33, 29.85], [-5.7, 13.8, 40.59], [-6.6, 11.84, 39.82], [3.3, 5.51, 39.08], [-6.58, 11.85, 37.53], [3.32, 5.52, 36.72], [-5.79, 13.75, 35.95], [3.32, 5.54, 34.41], [-5.79, 13.76, 33.66], [-6.68, 11.8, 32.92], [-5.81, 13.77, 31.27], [-6.7, 11.8, 30.69], [3.31, 5.53, 29.78]], "relaxed_positions_A": [[-1.61, 9.97, 7.41], [-6.07, 11.96, 8.09], [5.23, 7.97, 8.08], [-7.23, 5.96, 7.42], [-9.88, 7.96, 9.65], [-2.81, 9.96, 9.57], [-2.81, 13.97, 9.54], [-4.23, 11.97, 9.67], [-7.1, 5.95, 11.61], [-5.67, 15.96, 11.66], [-5.66, 11.97, 11.66], [-1.43, 9.97, 11.63], [-4.24, 11.96, 13.64], [-2.83, 13.96, 13.64], [-2.83, 9.96, 13.64], [-9.89, 7.96, 13.64], [-1.41, 9.96, 15.64], [-5.65, 11.97, 15.64], [-5.65, 15.97, 15.64], [-7.06, 5.96, 15.65], [-9.89, 7.97, 17.64], [-2.83, 9.97, 17.65], [-2.83, 13.97, 17.65], [-4.24, 11.98, 17.65], [-7.06, 5.97, 19.65], [-5.65, 15.98, 19.65], [-5.65, 11.98, 19.65], [-1.41, 9.98, 19.65], [-4.24, 11.99, 21.65], [-2.83, 13.99, 21.65], [-2.83, 9.99, 21.65], [-9.89, 7.99, 21.65], [-1.35, 10.03, 23.61], [-5.65, 11.98, 23.66], [-5.66, 15.93, 23.64], [-7.04, 6.0, 23.65], [-9.92, 7.92, 25.65], [-2.76, 10.07, 25.58], [-8.43, 6.0, 25.67], [-4.2, 12.01, 25.66], [-6.77, 6.08, 27.5], [-5.33, 8.08, 27.64], [-5.63, 11.9, 27.65], [-1.13, 10.17, 27.46], [-7.26, 9.97, 7.41], [-0.42, 3.95, 8.09], [-0.42, 7.97, 8.08], [4.07, 5.96, 7.42], [1.42, 7.96, 9.65], [-8.46, 9.96, 9.57], [2.84, 5.96, 9.54], [1.42, 3.96, 9.67], [-7.1, 13.96, 11.61], [-0.02, 7.95, 11.66], [-0.01, 3.96, 11.66], [-7.08, 9.97, 11.63], [1.41, 3.95, 13.64], [2.83, 5.95, 13.64], [-8.48, 9.96, 13.64], [1.41, 7.96, 13.64], [-7.06, 9.96, 15.64], [0.0, 3.96, 15.64], [0.0, 7.96, 15.64], [-7.06, 13.97, 15.65], [1.41, 7.97, 17.64], [-8.48, 9.97, 17.65], [2.83, 5.97, 17.65], [1.41, 3.97, 17.65], [-7.06, 13.98, 19.65], [0.0, 7.98, 19.65], [0.0, 3.97, 19.65], [-7.06, 9.98, 19.65], [1.41, 3.98, 21.65], [2.83, 5.98, 21.65], [-8.48, 9.99, 21.65], [1.41, 7.99, 21.65], [-7.11, 10.0, 23.69], [-0.01, 3.94, 23.65], [-0.03, 7.98, 23.65], [-7.11, 13.94, 23.67], [1.34, 7.89, 25.67], [-8.6, 9.96, 25.68], [2.69, 5.86, 25.62], [1.21, 3.91, 25.77], [-7.18, 13.77, 27.54], [-5.76, 15.79, 27.59], [-0.44, 3.79, 27.66], [-7.0, 9.88, 27.54], [-1.61, 1.96, 7.41], [-0.42, 11.96, 8.09], [-6.07, 7.97, 8.08], [-1.58, 5.96, 7.42], [-4.23, 7.96, 9.65], [2.84, 9.96, 9.57], [-2.81, 5.96, 9.54], [-4.23, 3.96, 9.67], [-1.45, 5.95, 11.61], [-5.67, 7.95, 11.66], [-0.01, 11.97, 11.66], [-1.43, 1.96, 11.63], [-4.24, 3.95, 13.64], [-2.83, 5.95, 13.64], [2.83, 9.96, 13.64], [-4.24, 7.96, 13.64], [-1.41, 1.96, 15.64], [0.0, 11.97, 15.64], [-5.65, 7.96, 15.64], [-1.41, 5.96, 15.65], [-4.24, 7.97, 17.64], [2.83, 9.97, 17.65], [-2.83, 5.97, 17.65], [-4.24, 3.97, 17.65], [-1.41, 5.97, 19.65], [-5.65, 7.98, 19.65], [0.0, 11.98, 19.65], [-1.41, 1.97, 19.65], [-4.24, 3.98, 21.65], [-2.83, 5.98, 21.65], [2.83, 9.99, 21.65], [-4.24, 7.99, 21.65], [-1.39, 1.92, 23.59], [-5.61, 4.02, 23.67], [-5.66, 8.02, 23.65], [-1.38, 5.96, 23.64], [-4.12, 8.06, 25.54], [2.74, 9.88, 25.47], [-2.79, 6.03, 25.62], [-4.13, 4.0, 25.62], [-1.87, 5.84, 27.96], [0.5, 8.44, 27.93], [-5.32, 4.14, 27.79], [-1.66, 1.67, 27.5], [-0.5, 1.48, 40.61], [4.26, 7.53, 39.83], [2.85, 9.21, 39.09], [4.27, 7.54, 37.55], [2.87, 9.21, 36.73], [-0.59, 1.43, 35.97], [2.83, 9.2, 34.44], [-0.62, 1.41, 33.67], [4.13, 7.46, 32.89], [-0.63, 1.41, 31.3], [4.09, 7.48, 30.68], [2.84, 9.16, 29.61], [-1.01, 5.12, 40.61], [-1.91, 3.16, 39.83], [-3.31, 4.84, 39.09], [-1.89, 3.17, 37.55], [-3.29, 4.85, 36.73], [-1.1, 5.07, 35.97], [-3.33, 4.8, 34.41], [-1.13, 5.05, 33.64], [-2.03, 3.08, 32.89], [-1.12, 5.01, 31.31], [-2.07, 3.08, 30.66], [-3.44, 4.6, 29.59], [2.07, 7.31, 40.61], [1.18, 5.35, 39.83], [-0.23, 7.02, 39.09], [1.19, 5.35, 37.55], [-0.21, 7.03, 36.73], [1.98, 7.25, 35.97], [-0.25, 7.01, 34.43], [1.93, 7.25, 33.68], [1.08, 5.29, 32.87], [1.95, 7.26, 31.31], [1.08, 5.31, 30.62], [-0.3, 6.81, 29.65], [-4.61, 6.58, 40.61], [-5.5, 4.62, 39.83], [-6.91, 6.3, 39.09], [-5.49, 4.62, 37.55], [-6.89, 6.3, 36.73], [-4.7, 6.52, 35.97], [-6.91, 6.26, 34.4], [-4.7, 6.46, 33.59], [-5.61, 4.5, 32.78], [-4.76, 6.42, 31.18], [-5.68, 4.44, 30.48], [-7.15, 6.19, 29.83], [-1.53, 8.76, 40.61], [-2.42, 6.8, 39.83], [-3.83, 8.48, 39.09], [-2.4, 6.81, 37.55], [-3.8, 8.49, 36.73], [-1.61, 8.71, 35.97], [-3.83, 8.44, 34.39], [-1.63, 8.63, 33.56], [-2.54, 6.68, 32.75], [-1.67, 8.59, 31.17], [-2.56, 6.63, 30.4], [-4.09, 8.37, 29.73], [1.56, 10.95, 40.61], [0.66, 8.99, 39.83], [-0.74, 10.66, 39.09], [0.68, 8.99, 37.55], [-0.72, 10.67, 36.73], [1.47, 10.89, 35.97], [-0.77, 10.62, 34.4], [1.41, 10.83, 33.64], [0.56, 8.88, 32.74], [1.42, 10.82, 31.27], [0.56, 8.88, 30.38], [-1.06, 10.52, 29.78], [-8.21, 8.03, 40.61], [-3.45, 14.08, 39.83], [-10.5, 7.75, 39.09], [-3.43, 14.09, 37.55], [-10.48, 7.76, 36.73], [-8.29, 7.98, 35.97], [-10.53, 7.74, 34.42], [-8.35, 7.94, 33.69], [-3.58, 13.99, 32.89], [-8.4, 7.91, 31.3], [-3.64, 13.95, 30.65], [-10.62, 7.68, 29.83], [-5.12, 10.22, 40.61], [-6.02, 8.26, 39.83], [-7.42, 9.93, 39.09], [-6.0, 8.26, 37.55], [-7.4, 9.94, 36.73], [-5.21, 10.16, 35.97], [-7.45, 9.92, 34.42], [-5.26, 10.13, 33.68], [-6.15, 8.15, 32.92], [-5.33, 10.09, 31.29], [-6.24, 8.1, 30.71], [-7.58, 9.83, 29.84], [-2.04, 12.4, 40.61], [-2.93, 10.44, 39.83], [-4.34, 12.12, 39.09], [-2.92, 10.45, 37.55], [-4.32, 12.13, 36.73], [-2.13, 12.35, 35.97], [-4.35, 12.1, 34.41], [-2.15, 12.3, 33.62], [-3.07, 10.33, 32.88], [-2.24, 12.26, 31.24], [-3.16, 10.27, 30.65], [-4.5, 11.99, 29.81], [2.58, 3.67, 40.61], [-9.61, 9.71, 39.83], [0.28, 3.38, 39.09], [-9.6, 9.72, 37.55], [0.3, 3.39, 36.73], [2.5, 3.61, 35.97], [0.27, 3.38, 34.42], [2.45, 3.6, 33.67], [-9.73, 9.63, 32.9], [2.43, 3.59, 31.29], [-9.74, 9.62, 30.67], [0.25, 3.3, 29.9], [-5.64, 13.86, 40.61], [-6.53, 11.9, 39.83], [3.37, 5.57, 39.09], [-6.51, 11.9, 37.55], [3.39, 5.58, 36.73], [-5.72, 13.8, 35.97], [3.34, 5.56, 34.42], [-5.78, 13.78, 33.66], [-6.65, 11.81, 32.9], [-5.82, 13.77, 31.27], [-6.72, 11.79, 30.68], [3.28, 5.53, 29.78]], "largest_force_eV_per_A": 0.011}, "run_times": ["structure search with the learned potential PET-MAD and D3 (264 atoms): 522 s on 16 vCPUs (AMD EPYC).", "r²SCAN+rVV10 potentials and edges of a bulk crystal in our DFT code (4 atoms): 7 s on 16 vCPUs (Intel Xeon).", "HSE06 band edges of a bulk crystal in our DFT code (4 atoms): 9 s on 16 vCPUs (AMD EPYC).", "r²SCAN+rVV10 relaxation of a slab in our DFT code, 3 runs (132 to 264 atoms): 139 to 2,899 s each on 16 vCPUs (AMD EPYC).", "r²SCAN+rVV10 single point of a slab in our DFT code, 3 runs (132 to 264 atoms): 49 to 662 s each on 16 vCPUs (AMD EPYC, Intel Xeon)."]}